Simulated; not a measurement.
{"formula": "Y2NbIr3", "space_group": "P6_3/mmc", "property": "Bader charges", "method": {"name": "r²SCAN, with Bader's analysis of the density", "program": "our DFT code", "known_error": "In our tests on over 100 crystals, our DFT code's and VASP's mean charges of an element differed by 0.01 e in the median, and by about 0.3 e at most, in perchlorates, where our DFT code's match a calculation with all the electrons."}, "notes": ["A Bader charge is not an oxidation state: in a salt it's usually smaller, and in an alloy it also counts how the atoms share the space.", "Our own script averages the atoms' charges, and gives any maximum of the density on a bond between two like atoms of a non-metal or metalloid to those atoms.", "Electrons between the atoms, as in an electride, count as an atom's unless the density has a maximum there.", "The values leave out spin–orbit coupling."], "structure": {"cell": {"a": 5.607, "c": 8.258}, "sites": [["Y", "4f", "1/3", "2/3", 0.0629], ["Nb", "2a", 0, 0, 0], ["Ir", "6h", 0.8274, 0.6548, 0.25]], "relaxed_in": "r²SCAN", "starting_structure": "a guess, made by putting other elements into another crystal's structure, and relaxing or resizing it with learned potentials"}, "values": {"mean_charges_e": {"Y": 1.66, "Nb": 1.05, "Ir": -1.46}, "mean_basin_volumes_Å3": {"Y": 14.4, "Nb": 14.8, "Ir": 23.0}}, "ground_state": {"method": "r²SCAN", "program": "our DFT code", "energy_above_hull_meV_per_atom": 0, "magnetic_order": "none"}, "run_times": {"this_property": ["Our DFT code, r²SCAN single point with Bader charges (12 atoms, 486 k-points): 35 s on 4 vCPUs (AMD EPYC)."]}}